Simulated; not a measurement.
{"series": "Wet etching by F⁻, with 2 further water molecules: Si(SiH₃)–SiH₃, with H or F on the centre", "what_changes": "the number of F groups on the centre", "about": "These values are gathered from the members' own records, and the series may have further members that aren't given here. A pair of members is compared in the methods that have both. The methods disagree on it if two put it in opposite orders, each by more than any stated margin, and it's otherwise too close to tell if one is within that margin. Signs are counted likewise. A percentage is null where the mean size is within the margin. Agreement between methods doesn't show that they're right.", "quantities": [{"quantity": "the free-energy barrier at 25 °C, in kJ/mol, as the largest rise from the separate reactants, their complex or an intermediate", "methods_and_checks": ["Each cluster is a free molecule, whose name gives the bond that breaks after a dash, or as atoms 1 and 2 of its SMILES, and one step's rate isn't a film's etch rate. The functionals' values are def2-TZVPD single points by PySCF 2.15.1, in SMD water unless another continuum is named, on B3LYP-D4's structures, which a learned potential proposed, and with B3LYP-D4's vibrations. Any CCSD(T) is Psi4 1.11's DLPNO, with MP2's correction to the basis limit and ωB97M-V's solvation. The separate reactants are the cluster alone, and the etchant with its waters, each at 1 mol/L but for water, which is pure. Every method's barrier is along the path whose top is the lowest found by ωB97M-V, though it may start from a minimum beside that path, and every method's highest free energy is on that same path, which needn't be the lowest by the other methods. These calculations missed their check against measurements. ωB97M-V's barriers are 13 kJ/mol (17%) off on average for molecules in water, and order 49 of 53 clearly different pairs rightly, but its differences are about as far off as the measured ones are large. Against films' etch rates it's 27 kJ/mol (30%) off for Si, Ge and their compounds, and 44 (54%) too low for metals' oxides. It orders only 24 of 35 clear pairs of films rightly, and wrongly makes nitride faster than silica in dilute HF, and Ge slower than Si in H₂O₂."], "members": [{"member": "SiH₂(SiH₃)–SiH₃", "note": "Associative. Its record lists a doubt.", "ωB97M-V": 80.7, "PBE0-D3(BJ)": 94.9, "r²SCAN-D4": 90.2, "LC-ωPBE-D3(BJ)": 106.6, "CCSD(T)": 91.3, "ωB97M-V in C-PCM": 77.7}, {"member": "Si(SiH₃)F₂–SiH₃", "note": "Associative.", "ωB97M-V": 58.0, "PBE0-D3(BJ)": 63.6, "r²SCAN-D4": 59.0, "LC-ωPBE-D3(BJ)": 77.5, "CCSD(T)": 62.6, "ωB97M-V in C-PCM": 53.2}], "agreement": {"margin": 4.0, "all methods": {"on_each_member's_sign": {"agree": 2, "disagree": 0}, "on_each_pair's_order": {"agree": 1, "disagree": 0}}, "PBE0-D3(BJ) against ωB97M-V": {"on_each_member's_sign": {"agree": 2, "disagree": 0}, "on_each_pair's_order": {"agree": 1, "disagree": 0}, "mean_difference": 9.9, "mean_absolute_difference_as_percent_of_the_mean_size": 14.3, "mean_absolute_difference_in_changes_between_members_as_percent_of_their_mean_size": 37.9}, "r²SCAN-D4 against ωB97M-V": {"on_each_member's_sign": {"agree": 2, "disagree": 0}, "on_each_pair's_order": {"agree": 1, "disagree": 0}, "mean_difference": 5.25, "mean_absolute_difference_as_percent_of_the_mean_size": 7.6, "mean_absolute_difference_in_changes_between_members_as_percent_of_their_mean_size": 37.4}, "LC-ωPBE-D3(BJ) against ωB97M-V": {"on_each_member's_sign": {"agree": 2, "disagree": 0}, "on_each_pair's_order": {"agree": 1, "disagree": 0}, "mean_difference": 22.7, "mean_absolute_difference_as_percent_of_the_mean_size": 32.7, "mean_absolute_difference_in_changes_between_members_as_percent_of_their_mean_size": 28.2}, "CCSD(T) against ωB97M-V": {"on_each_member's_sign": {"agree": 2, "disagree": 0}, "on_each_pair's_order": {"agree": 1, "disagree": 0}, "mean_difference": 7.6, "mean_absolute_difference_as_percent_of_the_mean_size": 11.0, "mean_absolute_difference_in_changes_between_members_as_percent_of_their_mean_size": 26.4}, "ωB97M-V in C-PCM against ωB97M-V": {"on_each_member's_sign": {"agree": 2, "disagree": 0}, "on_each_pair's_order": {"agree": 1, "disagree": 0}, "mean_difference": -3.9, "mean_absolute_difference_as_percent_of_the_mean_size": 5.6, "mean_absolute_difference_in_changes_between_members_as_percent_of_their_mean_size": 7.9}}}, {"quantity": "the path's highest free energy above the separate reactants at 25 °C, in kJ/mol", "methods_and_checks": ["Each cluster is a free molecule, whose name gives the bond that breaks after a dash, or as atoms 1 and 2 of its SMILES, and one step's rate isn't a film's etch rate. The functionals' values are def2-TZVPD single points by PySCF 2.15.1, in SMD water unless another continuum is named, on B3LYP-D4's structures, which a learned potential proposed, and with B3LYP-D4's vibrations. Any CCSD(T) is Psi4 1.11's DLPNO, with MP2's correction to the basis limit and ωB97M-V's solvation. The separate reactants are the cluster alone, and the etchant with its waters, each at 1 mol/L but for water, which is pure. Every method's barrier is along the path whose top is the lowest found by ωB97M-V, though it may start from a minimum beside that path, and every method's highest free energy is on that same path, which needn't be the lowest by the other methods. These calculations missed their check against measurements. ωB97M-V's barriers are 13 kJ/mol (17%) off on average for molecules in water, and order 49 of 53 clearly different pairs rightly, but its differences are about as far off as the measured ones are large. Against films' etch rates it's 27 kJ/mol (30%) off for Si, Ge and their compounds, and 44 (54%) too low for metals' oxides. It orders only 24 of 35 clear pairs of films rightly, and wrongly makes nitride faster than silica in dilute HF, and Ge slower than Si in H₂O₂."], "members": [{"member": "SiH₂(SiH₃)–SiH₃", "ωB97M-V": 80.7, "PBE0-D3(BJ)": 94.9, "r²SCAN-D4": 90.2, "LC-ωPBE-D3(BJ)": 106.6, "CCSD(T)": 91.3, "ωB97M-V in C-PCM": 77.7}, {"member": "Si(SiH₃)F₂–SiH₃", "ωB97M-V": 29.1, "PBE0-D3(BJ)": 43.8, "r²SCAN-D4": 32.4, "LC-ωPBE-D3(BJ)": 57.7, "CCSD(T)": 39.7, "ωB97M-V in C-PCM": 23.5}], "agreement": {"margin": 4.0, "all methods": {"on_each_member's_sign": {"agree": 2, "disagree": 0}, "on_each_pair's_order": {"agree": 1, "disagree": 0}}, "PBE0-D3(BJ) against ωB97M-V": {"on_each_member's_sign": {"agree": 2, "disagree": 0}, "on_each_pair's_order": {"agree": 1, "disagree": 0}, "mean_difference": 14.4, "mean_absolute_difference_as_percent_of_the_mean_size": 26.3, "mean_absolute_difference_in_changes_between_members_as_percent_of_their_mean_size": 1.0}, "r²SCAN-D4 against ωB97M-V": {"on_each_member's_sign": {"agree": 2, "disagree": 0}, "on_each_pair's_order": {"agree": 1, "disagree": 0}, "mean_difference": 6.4, "mean_absolute_difference_as_percent_of_the_mean_size": 11.7, "mean_absolute_difference_in_changes_between_members_as_percent_of_their_mean_size": 12.0}, "LC-ωPBE-D3(BJ) against ωB97M-V": {"on_each_member's_sign": {"agree": 2, "disagree": 0}, "on_each_pair's_order": {"agree": 1, "disagree": 0}, "mean_difference": 27.2, "mean_absolute_difference_as_percent_of_the_mean_size": 49.6, "mean_absolute_difference_in_changes_between_members_as_percent_of_their_mean_size": 5.2}, "CCSD(T) against ωB97M-V": {"on_each_member's_sign": {"agree": 2, "disagree": 0}, "on_each_pair's_order": {"agree": 1, "disagree": 0}, "mean_difference": 10.6, "mean_absolute_difference_as_percent_of_the_mean_size": 19.3, "mean_absolute_difference_in_changes_between_members_as_percent_of_their_mean_size": 0.0}, "ωB97M-V in C-PCM against ωB97M-V": {"on_each_member's_sign": {"agree": 2, "disagree": 0}, "on_each_pair's_order": {"agree": 1, "disagree": 0}, "mean_difference": -4.3, "mean_absolute_difference_as_percent_of_the_mean_size": 7.8, "mean_absolute_difference_in_changes_between_members_as_percent_of_their_mean_size": 5.0}}}]}